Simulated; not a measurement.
{"series": "Thermal ALD on TaSi₂(10-12) from Ta((CH3)3CN)(N(CH3)2)3", "what_changes": "the co-reactant", "about": "These values are gathered from the members' own records, and the series may have further members that aren't given here. A pair of members is compared in the methods that have both. The methods disagree on it if two put it in opposite orders, each by more than any stated margin, and it's otherwise too close to tell if one is within that margin. Signs are counted likewise. A percentage is null where the mean size is within the margin. Agreement between methods doesn't show that they're right.", "quantities": [{"quantity": "the width of the film's window of self-limited growth up to 400 °C, in K (25 for each temperature in it)", "methods_and_checks": ["Our own mean-field simulations of thermal ALD on one face of the film, every 25 °C from 50 to 650 °C, with rate constants from plane-wave DFT: rev-vdW-DF2's structures and vibrations, and each functional's single points. Doses are 10 Pa of the precursor for 2 s and 100 Pa of each co-reactant for 10 s. optB88-vdW is close kin to rev-vdW-DF2, and RPBE has no dispersion, which can give a molecule a false barrier to landing. The model has only the film's own surface and buries free carbon only where a quantity says so, so it can miss the decomposition that ends a real window. It assumes that by-products never return, so that an uphill cycle can run, that a dose of Si or B limits itself, and that just one layer of a compound film can react in a cycle, and mixes freely. It also assumes that H and a co-reactant's own species don't crowd the precursor's, though in DFT's layers they do. Many windows rest on that, so a note gives rev-vdW-DF2's value with shared crowding where it differs. Each cycle has its own list of steps, whose choice can change a carbon-bearing precursor's growth hundreds of times, and decide whether there is any. A full layer can jam, since a step's products need their whole size in it, which can give a false lack of growth. Growth can be very sensitive to those sizes: making one residue 7% smaller cut one cycle's a hundredfold, and giving fragments that differ only in H their own sizes, in place of one, moved some onsets by over 200 K, in several functionals alike. Growth counts as the film's where it's near its composition, the precursor doesn't go on depositing with its residues, and no one foreign solid stays favoured, with over one atom a nm² of its foreign elements on the face, through all the doses (in unlimited growth, the precursor's) of the last cycle, or of most of the last ones where they swing. One usually is after some dose, so a real film may be impure. Growth doesn't count as self-limited where a longer dose of the precursor, or of a co-reactant with Al or Zn, was found to raise the deposit steeply, to several layers. All four functionals put every checked deposition from a halide, a carbonyl or RuO4 too far uphill, by about half of its enthalpy's mean size, so a lack of growth, or etching, may be false even where they agree. This model missed our pass mark against published processes (70% of each outcome right, and temperatures within 50 K, better than guessing their median and 75% in order). So did an earlier version, whose cases guided its changes. It ran at its own doses, on flat faces, and is fitted to no case, but wasn't built blind to any. Growth counted, self-limited or not, at any temperature that the paper tried, unless one foreign solid stayed favoured. The figures are rev-vdW-DF2's. Its new cases are too few for a pass. Of 6 processes that grew the metal, it grew it in 3, but all of those are just old cases with one more dose. In 6 that grew an oxide or a nitride, it grew no metal, but nothing else either. For 7 precursors, its temperatures of decomposition were a mean 219 K from the published ones (42% of the absolute temperature; +162 K with its sign), or 120 K (23%; +40 K) if their carbon can become graphite, against 85 K for guessing their median. Many of the published ones are only upper bounds, and one is disputed. On the old cases, which are no test of the changes, it grew the metal in 19 of the 24 that did (RPBE in 4, and rev-vdW-DF2 in 2 if every adsorbate crowds every other), and wrongly in 3 of the 11 that didn't. It was off by 78 K (16%; +58 K) in 18 lowest reported temperatures of growth, against 47 K for guessing, and by 267 K (50%; +255 K) in 8 of decomposition, or 126 K (24%; +37 K) with graphite, against 86 K. Temperatures outside 50 to 650 °C count as those ends, and without graphite 9 of the 15 precursors didn't decompose below 650 °C. Most of the processes that grew the metal burn the ligands of Ru, Rh or Ir, and none confirms the model's growth from a chloride, or of a silicide or an aluminide. The model also missed our pass mark on published processes for Co, Cu, Ni, Pt, W and four nitrides, with no silicide or aluminide among them. They were listed beforehand, but the model was then changed after runs on closely related cycles, and a few weren't calculated. In rev-vdW-DF2 it grew the metal in 13 of 15 that did (7 if every adsorbate crowds every other, and 4 in RPBE), though two of those were only a Cu precursor's own decomposition. The count stayed at 13 until more of nitrogen's steps were added, which made it 14, but that came after these results had been seen, so the gain is no test. It grew the metal in just 2 of 12 more that had been set aside as poorer tests. It grew a conducting nitride in 2 of 10 that did, and only from 450 °C. Of 28 that gave an oxide, another nitride or nothing, it wrongly grew the conductor in 11 (4 with that crowding), and nothing in 14. With O₂ or O₃ as the only co-reactant, all 12 processes of Co, Cu, Ni and W really gave oxides, but it gave the metal in 7. It was off by a mean 122 K (23% of the absolute temperature; +89 K with its sign) in 11 lowest reported temperatures of growth, most of all on the nitrides, against 79 K for guessing their median. In 11 temperatures of decomposition, many only bounds and none on Cu or Ni, it was off by 264 K (51%; +264 K), or 135 K (26%; +84 K) with graphite, against 66 K. Those figures count as 650 °C the 2 that didn't grow below that, and the 7 that didn't decompose (1 with graphite)."], "members": [{"member": "Si2Cl6 and then H2", "note": "Any metal from the precursor by itself grows at this compound face's rates, though it would soon cover the face, so such growth may be false. The precursor's carbon has no sink in the model's main runs, so any that stays shuts the face, and limits the growth by assumption. A lack of deposition by the precursor alone, or a window's upper end, is therefore no sign that it's stable. In the other limit, if its carbon can also become graphite with no barrier, which may be too easy, the precursor alone still stops up to 650 °C in rev-vdW-DF2. Other residues, or fragments that don't reach bare C, can still shut the face, so that is no sign of stability either. Near or below the simulated amounts of N*, DFT's layers rebuild the face or react, so their saturation is unsure, and a real face may go on reacting.", "rev-vdW-DF2": 0.0, "r²SCAN+rVV10": 0.0, "optB88-vdW": 0.0, "RPBE": 0.0}, {"member": "Si2H6", "note": "Any metal from the precursor by itself grows at this compound face's rates, though it would soon cover the face, so such growth may be false. The precursor's carbon has no sink in the model's main runs, so any that stays shuts the face, and limits the growth by assumption. A lack of deposition by the precursor alone, or a window's upper end, is therefore no sign that it's stable. In the other limit, if its carbon can also become graphite with no barrier, which may be too easy, the precursor alone still stops up to 650 °C in rev-vdW-DF2. Other residues, or fragments that don't reach bare C, can still shut the face, so that is no sign of stability either. Near or below the simulated amounts of N* and Si*, DFT's layers rebuild the face or react, so their saturation is unsure, and a real face may go on reacting.", "rev-vdW-DF2": 0.0, "r²SCAN+rVV10": 0.0, "optB88-vdW": 0.0, "RPBE": 0.0}, {"member": "Si3H8", "note": "Any metal from the precursor by itself grows at this compound face's rates, though it would soon cover the face, so such growth may be false. The precursor's carbon has no sink in the model's main runs, so any that stays shuts the face, and limits the growth by assumption. A lack of deposition by the precursor alone, or a window's upper end, is therefore no sign that it's stable. In the other limit, if its carbon can also become graphite with no barrier, which may be too easy, the precursor alone still stops up to 650 °C in rev-vdW-DF2. Other residues, or fragments that don't reach bare C, can still shut the face, so that is no sign of stability either. Near or below the simulated amounts of N* and Si*, DFT's layers rebuild the face or react, so their saturation is unsure, and a real face may go on reacting.", "rev-vdW-DF2": 0.0, "r²SCAN+rVV10": 0.0, "optB88-vdW": 0.0, "RPBE": 0.0}, {"member": "SiCl4 and then H2", "note": "Any metal from the precursor by itself grows at this compound face's rates, though it would soon cover the face, so such growth may be false. The precursor's carbon has no sink in the model's main runs, so any that stays shuts the face, and limits the growth by assumption. A lack of deposition by the precursor alone, or a window's upper end, is therefore no sign that it's stable. In the other limit, if its carbon can also become graphite with no barrier, which may be too easy, the precursor alone still stops up to 650 °C in rev-vdW-DF2. Other residues, or fragments that don't reach bare C, can still shut the face, so that is no sign of stability either. Near or below the simulated amounts of N*, DFT's layers rebuild the face or react, so their saturation is unsure, and a real face may go on reacting.", "rev-vdW-DF2": 0.0, "r²SCAN+rVV10": 0.0, "optB88-vdW": 0.0, "RPBE": 0.0}, {"member": "SiH2Cl2", "note": "Any metal from the precursor by itself grows at this compound face's rates, though it would soon cover the face, so such growth may be false. The precursor's carbon has no sink in the model's main runs, so any that stays shuts the face, and limits the growth by assumption. A lack of deposition by the precursor alone, or a window's upper end, is therefore no sign that it's stable. In the other limit, if its carbon can also become graphite with no barrier, which may be too easy, the precursor alone still stops up to 650 °C in rev-vdW-DF2. Other residues, or fragments that don't reach bare C, can still shut the face, so that is no sign of stability either. Near or below the simulated amounts of N*, DFT's layers rebuild the face or react, so their saturation is unsure, and a real face may go on reacting.", "rev-vdW-DF2": 0.0, "r²SCAN+rVV10": 0.0, "optB88-vdW": 0.0, "RPBE": 0.0}, {"member": "SiH2I2", "note": "Any metal from the precursor by itself grows at this compound face's rates, though it would soon cover the face, so such growth may be false. The precursor's carbon has no sink in the model's main runs, so any that stays shuts the face, and limits the growth by assumption. A lack of deposition by the precursor alone, or a window's upper end, is therefore no sign that it's stable. In the other limit, if its carbon can also become graphite with no barrier, which may be too easy, the precursor alone still stops up to 650 °C in rev-vdW-DF2. Other residues, or fragments that don't reach bare C, can still shut the face, so that is no sign of stability either. Near or below the simulated amounts of N* and Si*, DFT's layers rebuild the face or react, so their saturation is unsure, and a real face may go on reacting.", "rev-vdW-DF2": 0.0, "r²SCAN+rVV10": 0.0, "optB88-vdW": 0.0, "RPBE": 0.0}, {"member": "SiH3CH3", "note": "Any metal from the precursor by itself grows at this compound face's rates, though it would soon cover the face, so such growth may be false. The precursor's carbon has no sink in the model's main runs, so any that stays shuts the face, and limits the growth by assumption. A lack of deposition by the precursor alone, or a window's upper end, is therefore no sign that it's stable. In the other limit, if its carbon can also become graphite with no barrier, which may be too easy, the precursor alone still stops up to 650 °C in rev-vdW-DF2. Other residues, or fragments that don't reach bare C, can still shut the face, so that is no sign of stability either. Near or below the simulated amounts of Si*, DFT's layers rebuild the face or react, so their saturation is unsure, and a real face may go on reacting.", "rev-vdW-DF2": 0.0, "r²SCAN+rVV10": 0.0, "optB88-vdW": 0.0, "RPBE": 0.0}, {"member": "SiH3Cl", "note": "Any metal from the precursor by itself grows at this compound face's rates, though it would soon cover the face, so such growth may be false. The precursor's carbon has no sink in the model's main runs, so any that stays shuts the face, and limits the growth by assumption. A lack of deposition by the precursor alone, or a window's upper end, is therefore no sign that it's stable. In the other limit, if its carbon can also become graphite with no barrier, which may be too easy, the precursor alone still stops up to 650 °C in rev-vdW-DF2. Other residues, or fragments that don't reach bare C, can still shut the face, so that is no sign of stability either. Near or below the simulated amounts of N*, Si* and SiCl*, DFT's layers rebuild the face or react, so their saturation is unsure, and a real face may go on reacting.", "rev-vdW-DF2": 0.0, "r²SCAN+rVV10": 0.0, "optB88-vdW": 0.0, "RPBE": 0.0}, {"member": "SiH3N(CH3)2", "note": "Any metal from the precursor by itself grows at this compound face's rates, though it would soon cover the face, so such growth may be false. At 425 to 450 and 550 to 625 °C in optB88-vdW the deposit rises in step with the precursor's dose, though the precursor alone deposits almost nothing. That run has only the shared steps, and may crowd the precursor's own O, N or Si differently, so either result may be false. The precursor's carbon has no sink in the model's main runs, so any that stays shuts the face, and limits the growth by assumption. A lack of deposition by the precursor alone, or a window's upper end, is therefore no sign that it's stable. In the other limit, if its carbon can also become graphite with no barrier, which may be too easy, the precursor alone still stops up to 650 °C in rev-vdW-DF2. Other residues, or fragments that don't reach bare C, can still shut the face, so that is no sign of stability either. Near or below the simulated amounts of Si*, DFT's layers rebuild the face or react, so their saturation is unsure, and a real face may go on reacting.", "rev-vdW-DF2": 0.0, "r²SCAN+rVV10": 0.0, "optB88-vdW": 0.0, "RPBE": 0.0}, {"member": "SiH4", "note": "Any metal from the precursor by itself grows at this compound face's rates, though it would soon cover the face, so such growth may be false. The precursor's carbon has no sink in the model's main runs, so any that stays shuts the face, and limits the growth by assumption. A lack of deposition by the precursor alone, or a window's upper end, is therefore no sign that it's stable. In the other limit, if its carbon can also become graphite with no barrier, which may be too easy, the precursor alone still stops up to 650 °C in rev-vdW-DF2. Other residues, or fragments that don't reach bare C, can still shut the face, so that is no sign of stability either. Near or below the simulated amounts of N* and Si*, DFT's layers rebuild the face or react, so their saturation is unsure, and a real face may go on reacting.", "rev-vdW-DF2": 0.0, "r²SCAN+rVV10": 0.0, "optB88-vdW": 0.0, "RPBE": 0.0}, {"member": "SiH4 and then H2", "note": "Any metal from the precursor by itself grows at this compound face's rates, though it would soon cover the face, so such growth may be false. The precursor's carbon has no sink in the model's main runs, so any that stays shuts the face, and limits the growth by assumption. A lack of deposition by the precursor alone, or a window's upper end, is therefore no sign that it's stable. In the other limit, if its carbon can also become graphite with no barrier, which may be too easy, the precursor alone still stops up to 650 °C in rev-vdW-DF2. Other residues, or fragments that don't reach bare C, can still shut the face, so that is no sign of stability either. Near or below the simulated amounts of N* and Si*, DFT's layers rebuild the face or react, so their saturation is unsure, and a real face may go on reacting.", "rev-vdW-DF2": 0.0, "r²SCAN+rVV10": 0.0, "optB88-vdW": 0.0, "RPBE": 0.0}, {"member": "SiHCl3 and then H2", "note": "Any metal from the precursor by itself grows at this compound face's rates, though it would soon cover the face, so such growth may be false. The precursor's carbon has no sink in the model's main runs, so any that stays shuts the face, and limits the growth by assumption. A lack of deposition by the precursor alone, or a window's upper end, is therefore no sign that it's stable. In the other limit, if its carbon can also become graphite with no barrier, which may be too easy, the precursor alone still stops up to 650 °C in rev-vdW-DF2. Other residues, or fragments that don't reach bare C, can still shut the face, so that is no sign of stability either. Near or below the simulated amounts of N*, DFT's layers rebuild the face or react, so their saturation is unsure, and a real face may go on reacting.", "rev-vdW-DF2": 0.0, "r²SCAN+rVV10": 0.0, "optB88-vdW": 0.0, "RPBE": 0.0}], "agreement": {"margin": 25.0, "all methods but RPBE": {"on_each_member's_sign": {"agree": 0, "disagree": 0, "too_close_to_tell": 12}, "on_each_pair's_order": {"agree": 0, "disagree": 0, "too_close_to_tell": 66}}, "all methods": {"on_each_member's_sign": {"agree": 0, "disagree": 0, "too_close_to_tell": 12}, "on_each_pair's_order": {"agree": 0, "disagree": 0, "too_close_to_tell": 66}}, "r²SCAN+rVV10 against rev-vdW-DF2": {"on_each_member's_sign": {"agree": 0, "disagree": 0, "too_close_to_tell": 12}, "on_each_pair's_order": {"agree": 0, "disagree": 0, "too_close_to_tell": 66}, "mean_difference": 0.0, "mean_absolute_difference_as_percent_of_the_mean_size": null, "mean_absolute_difference_in_changes_between_members_as_percent_of_their_mean_size": null}, "optB88-vdW against rev-vdW-DF2": {"on_each_member's_sign": {"agree": 0, "disagree": 0, "too_close_to_tell": 12}, "on_each_pair's_order": {"agree": 0, "disagree": 0, "too_close_to_tell": 66}, "mean_difference": 0.0, "mean_absolute_difference_as_percent_of_the_mean_size": null, "mean_absolute_difference_in_changes_between_members_as_percent_of_their_mean_size": null}, "RPBE against rev-vdW-DF2": {"on_each_member's_sign": {"agree": 0, "disagree": 0, "too_close_to_tell": 12}, "on_each_pair's_order": {"agree": 0, "disagree": 0, "too_close_to_tell": 66}, "mean_difference": 0.0, "mean_absolute_difference_as_percent_of_the_mean_size": null, "mean_absolute_difference_in_changes_between_members_as_percent_of_their_mean_size": null}}}]}